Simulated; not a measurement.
{"material": "Pmc2₁ AlInN₂(010) [wurtzite (10-10)] on Fm-3m TmN(100)", "family": "junctions of semiconductors and insulators", "design": {"substrate": "TmN", "film": "AlInN2", "fit": 1}, "method": "One abrupt interface between two stoichiometric slabs in vacuum, at 0 K, with the film strained to the substrate. Indices are on the axes of each space group's standard setting. Each crystal was relaxed beforehand in r²SCAN+rVV10 in VASP. The learned potential PET-MAD ranked its faces and endings, and with D3 chose the arrangement, and but for magnetic metals and some other magnets set the film's thinning and inner displacements and each slab's far face, which DFT holds as they are. r²SCAN+rVV10 in our DFT code (PAW, 480 eV, dipole correction) relaxed up to 6 Å on each side of the interface, and the same atoms of each slab alone, for up to three pairs of endings. The values are those of the pair with the highest work of separation less the cost of its two cuts, which is the potential's less what the bare slabs gain in DFT. Band edges are those of the unstrained bulk crystals in HSE06, plus any spin–orbit shift from r²SCAN in VASP, lined up by the atoms' potentials in each slab's middle, and followed to the interface along any field there.", "check_against_measurements": {"summary": "The valence offsets were compared with published measurements on 103 pairs, whatever face was measured, and the conduction offsets on 40, many of them derived from measured gaps. They were 0.91 and 0.93 eV off (root mean square). Half of the valence offsets were within 0.38 eV, but 19 missed by over 1 eV, and the worst by 3.9 eV. Sorted afterwards, those with a face that is said to be made neutral by a partly filled plane, or with a warning of a field, did no better than predicting no change, and those with a gap of over 6 eV were about 1.2 eV off. The work and the dipole are unchecked. About a fifth of the library was added after this comparison: most of its magnets, ordered alloys and semimetals, every crystal of over 24 atoms, and those with Pr, Nd or a noble gas.", "properties": {"valence offset": {"bar": "missed, with a mean error in a change of 0.92 eV, against a bar of 0.35 and 1.76 for predicting no change", "least_change_taken_as_resolved": "0.95 eV"}, "conduction offset": {"bar": "missed, with a mean error in a change of 0.70 eV, against a bar of 0.35 and 1.42 for predicting no change", "least_change_taken_as_resolved": "0.95 eV"}}}, "known_limit": "Where our DFT code holds a lanthanide's 4f shell in the core, it uses pslibrary's PAW files with an added f projector. That projector was set by agreement with VASP, so a repeat in VASP isn't wholly independent.", "warnings": ["Under this face, AlInN₂'s ordered cell has planes with unlike shares of In and Al, where a random alloy's are alike. So its bare levels and the values belong to this ordering and ending, and needn't be the alloy's.", "The 4f electrons of Tm are held in the core, as for a trivalent atom, by pslibrary's PAW files with an added f projector that was set by agreement with VASP.", "AlInN₂ is a small ordered cell, which stands for a crystal whose mixed atoms are usually disordered. Its gap and band edges may differ from a random one's by a few tenths of an eV.", "Nothing tests how far the two crystals would react in time, or whether this interface could be grown. Other faces, endings or oxygen contents can give very different values."], "substrate": {"formula": "TmN", "space_group": "Fm-3m", "lattice_lengths_A": [4.776, 4.776, 4.776], "face": "(100)", "cells_in_the_ending": 1, "outer_planes_before_relaxing": "TmN, TmN at 2.4 Å", "on_the_relaxed_bare_face": "each element's outermost atom lies at a depth of 0.0 Å for Tm and 0.0 Å for N", "hse06_gap_eV": 0.94, "r2scan_rvv10_gap_without_spin_orbit_coupling_eV": 0.48, "spin_orbit_coupling_included": true, "bare_ionisation_energy_eV": 3.99, "bare_electron_affinity_eV": 3.06}, "film": {"formula": "AlInN2", "space_group": "Pmc2_1", "lattice_lengths_A": [3.288, 5.762, 5.368], "face": "(010)", "cells_in_the_ending": 1, "outer_planes_before_relaxing": "InN, AlN at 1.0 Å, AlN at 2.7 Å", "on_the_relaxed_bare_face": "each element's outermost atom lies at a depth of 0.0 Å for N, 0.1 Å for In and 0.7 Å for Al", "note": "The lattice lengths are the unstrained crystal's, and the bare levels the strained film's.", "hse06_gap_eV": 2.51, "r2scan_rvv10_gap_without_spin_orbit_coupling_eV": 1.75, "spin_orbit_coupling_included": true, "bare_ionisation_energy_eV": 6.24, "bare_electron_affinity_eV": 3.73}, "fit": "3 cells of AlInN₂(010) on 5 of TmN(100), with [100] along [011], in 57.0 Å² and 196 atoms; the film is strained by +4.9% and +2.7% in the plane and −2.2% along its normal", "values": {"valence_offset_eV": -1.44, "conduction_offset_eV": 0.14, "work_of_separation_J_per_m2": 1.35, "shortest_distance_across_A": 2.33, "interface_dipole_eV": 0.8, "alignment": "between types I and II, as the two conduction edges are nearly level"}, "standard_errors": {}, "definitions": {"valence_offset_eV": "The film's valence edge less the substrate's.", "conduction_offset_eV": "The film's conduction edge less the substrate's.", "work_of_separation_J_per_m2": "The energy to part the interface into two relaxed slabs, with the film still strained.", "shortest_distance_across_A": "The shortest distance between an atom of the substrate and one of the film.", "interface_dipole_eV": "How far joining raises the film's levels against the substrate's, from where a common vacuum level puts them."}, "search": ["the learned potential PET-MAD, with D3's dispersion, relaxed 32 placings, and has a work of separation of 1.37 J/m² for this one", "TmN ends, before relaxing and in one cell of its face, in TmN, TmN at 2.4 Å", "AlInN₂ ends, before relaxing and in one cell of its face, in InN, AlN at 1.0 Å, AlN at 2.7 Å", "AlInN₂'s indices are on its ordered cell's axes, and its (010) is the (10-10) face of its parent wurtzite", "the potential has no spin, and was given Y in place of Tm"], "other_endings": [], "bonding": "shortest distance across 2.33 Å (In–N, the film's atom first); contacts within 1.17 times their covalent radii and 0.7 Å of both atoms' shortest: In–N 3.5 per nm² at 2.33–2.38 Å, N–Tm 5.3 per nm² at 2.36–2.57 Å, In–Tm 7.0 per nm² at 2.95–3.76 Å", "structure": {"cell_A": [[3.377, 0.0, 0.0], [0.0, 16.887, 0.0], [0.0, 0.0, 60.48]], "symbols": "Tm N Tm N Tm N Tm N Tm N Tm N Tm N Tm N Tm N Tm N Tm N Tm N Tm N Tm N Tm N Tm N Tm N Tm N Tm N Tm N Tm N Tm N Tm N Tm N Tm N Tm N Tm N Tm N Tm N Tm N Tm N Tm N Tm N Tm N Tm N Tm N Tm N Tm N Tm N Tm N Tm N Tm N Tm N Tm N Tm N Tm N Tm N Tm N Tm N Tm N In N Al N N Al N In In N Al N N Al N In In N Al N N Al N In In N Al N N Al N In In N Al N N Al N In In N Al N N Al N In In N Al N N Al N In In N Al N N Al N In In N Al N N Al N In In N Al N N Al N In In N Al N N Al N In In N Al N N Al N In", "substrate_atoms": 100, "positions_from_the_learned_potential_A": [[1.69, 1.69, 7.93], [3.37, 16.89, 7.98], [0.0, 16.89, 10.35], [1.69, 1.69, 10.33], [1.69, 1.69, 12.84], [0.0, 0.0, 12.84], [0.0, 0.0, 15.23], [1.69, 1.69, 15.23], [1.69, 1.69, 17.61], [0.0, 0.0, 17.61], [0.0, 0.0, 20.0], [1.69, 1.69, 20.0], [1.69, 1.69, 22.39], [0.0, 0.0, 22.39], [0.0, 0.0, 24.78], [1.69, 1.69, 24.78], [1.68, 1.68, 27.4], [0.01, 0.03, 27.3], [0.07, 16.74, 29.98], [1.59, 1.7, 29.98], [1.69, 5.06, 7.93], [3.37, 3.38, 7.98], [0.0, 3.38, 10.35], [1.69, 5.07, 10.33], [1.69, 5.07, 12.84], [-0.0, 3.38, 12.84], [-0.0, 3.38, 15.23], [1.69, 5.07, 15.23], [1.69, 5.07, 17.61], [-0.0, 3.38, 17.61], [-0.0, 3.38, 20.0], [1.69, 5.07, 20.0], [1.69, 5.07, 22.39], [-0.0, 3.38, 22.39], [-0.0, 3.38, 24.78], [1.69, 5.07, 24.78], [1.68, 5.03, 27.23], [3.37, 3.35, 27.3], [0.0, 3.54, 29.86], [1.7, 5.11, 29.46], [1.69, 8.44, 7.93], [3.37, 6.75, 7.98], [0.0, 6.75, 10.35], [1.69, 8.44, 10.33], [1.69, 8.44, 12.84], [-0.0, 6.76, 12.84], [-0.0, 6.76, 15.23], [1.69, 8.44, 15.23], [1.69, 8.44, 17.61], [-0.0, 6.76, 17.61], [-0.0, 6.76, 20.0], [1.69, 8.44, 20.0], [1.69, 8.44, 22.39], [-0.0, 6.76, 22.39], [-0.0, 6.76, 24.78], [1.69, 8.44, 24.78], [1.68, 8.47, 27.3], [3.36, 6.79, 27.27], [3.33, 6.7, 29.61], [1.63, 8.38, 29.85], [1.69, 11.82, 7.93], [3.37, 10.13, 7.98], [0.0, 10.13, 10.35], [1.69, 11.82, 10.33], [1.69, 11.82, 12.84], [-0.0, 10.13, 12.84], [-0.0, 10.13, 15.23], [1.69, 11.82, 15.23], [1.69, 11.82, 17.61], [-0.0, 10.13, 17.61], [-0.0, 10.13, 20.0], [1.69, 11.82, 20.0], [1.69, 11.82, 22.39], [-0.0, 10.13, 22.39], [-0.0, 10.13, 24.78], [1.69, 11.82, 24.78], [1.69, 11.78, 27.25], [0.0, 10.11, 27.25], [0.06, 10.21, 29.99], [1.7, 11.84, 29.59], [1.69, 15.2, 7.93], [3.37, 13.51, 7.98], [0.0, 13.51, 10.35], [1.69, 15.2, 10.33], [1.69, 15.2, 12.84], [-0.0, 13.51, 12.84], [-0.0, 13.51, 15.23], [1.69, 15.2, 15.23], [1.69, 15.2, 17.61], [-0.0, 13.51, 17.61], [-0.0, 13.51, 20.0], [1.69, 15.2, 20.0], [1.69, 15.2, 22.39], [-0.0, 13.51, 22.39], [-0.0, 13.51, 24.78], [1.69, 15.2, 24.78], [1.7, 15.25, 27.24], [0.0, 13.5, 27.22], [3.36, 13.5, 29.51], [1.74, 15.16, 29.51], [0.85, 16.49, 52.4], [0.85, 1.66, 52.55], [2.54, 2.19, 51.86], [2.54, 4.15, 51.67], [2.54, 1.3, 50.1], [2.54, 16.26, 49.91], [0.85, 4.42, 49.16], [0.85, 2.16, 49.08], [0.85, 16.26, 47.07], [0.85, 1.62, 46.97], [2.54, 2.19, 46.16], [2.54, 4.13, 46.03], [2.54, 1.32, 44.47], [2.54, 16.26, 44.34], [0.85, 4.43, 43.53], [0.85, 2.19, 43.44], [0.85, 16.26, 41.43], [0.85, 1.62, 41.34], [2.54, 2.19, 40.52], [2.54, 4.13, 40.4], [2.54, 1.32, 38.84], [2.54, 16.26, 38.71], [0.85, 4.43, 37.9], [0.85, 2.19, 37.8], [0.82, 16.29, 35.83], [0.89, 1.64, 35.72], [2.58, 2.22, 34.93], [2.52, 4.14, 34.74], [2.64, 1.27, 33.28], [2.49, 16.27, 33.17], [0.76, 4.25, 32.19], [1.01, 2.09, 32.27], [0.85, 10.86, 52.4], [0.85, 12.92, 52.55], [2.54, 13.45, 51.86], [2.54, 15.4, 51.67], [2.54, 12.55, 50.1], [2.54, 10.63, 49.91], [0.85, 15.68, 49.16], [0.85, 13.42, 49.08], [0.85, 10.63, 47.07], [0.85, 12.88, 46.97], [2.54, 13.45, 46.16], [2.54, 15.39, 46.03], [2.54, 12.58, 44.47], [2.54, 10.63, 44.34], [0.85, 15.69, 43.53], [0.85, 13.44, 43.44], [0.85, 10.63, 41.43], [0.85, 12.88, 41.34], [2.54, 13.45, 40.52], [2.54, 15.39, 40.4], [2.54, 12.58, 38.84], [2.54, 10.63, 38.71], [0.85, 15.69, 37.9], [0.85, 13.44, 37.8], [0.83, 10.57, 35.81], [0.85, 12.84, 35.73], [2.54, 13.43, 35.02], [2.51, 15.35, 34.83], [2.57, 12.63, 33.27], [2.48, 10.68, 33.1], [0.77, 15.81, 32.31], [0.9, 13.68, 32.52], [0.85, 5.23, 52.4], [0.85, 7.29, 52.55], [2.54, 7.82, 51.86], [2.54, 9.77, 51.67], [2.54, 6.93, 50.1], [2.54, 5.0, 49.91], [0.85, 10.05, 49.16], [0.85, 7.79, 49.08], [0.85, 5.0, 47.07], [0.85, 7.25, 46.97], [2.54, 7.82, 46.16], [2.54, 9.76, 46.03], [2.54, 6.95, 44.47], [2.54, 5.0, 44.34], [0.85, 10.06, 43.53], [0.85, 7.82, 43.44], [0.85, 5.0, 41.43], [0.85, 7.25, 41.34], [2.54, 7.82, 40.52], [2.54, 9.76, 40.4], [2.54, 6.95, 38.84], [2.54, 5.0, 38.71], [0.85, 10.06, 37.9], [0.85, 7.82, 37.8], [0.83, 5.0, 35.78], [0.89, 7.25, 35.67], [2.59, 7.79, 34.85], [2.52, 9.74, 34.76], [2.65, 6.92, 33.08], [2.49, 4.89, 32.96], [0.78, 10.19, 32.27], [1.04, 8.03, 32.2]], "relaxed_positions_A": [[1.69, 1.69, 7.93], [3.37, 16.89, 7.98], [0.0, 16.89, 10.35], [1.69, 1.69, 10.33], [1.69, 1.69, 12.84], [0.0, 0.0, 12.84], [0.0, 0.0, 15.23], [1.69, 1.69, 15.23], [1.69, 1.69, 17.61], [0.0, 0.0, 17.61], [0.0, 0.0, 20.0], [1.69, 1.69, 20.0], [1.69, 1.69, 22.39], [0.0, 0.0, 22.39], [0.0, 0.0, 24.78], [1.69, 1.69, 24.78], [1.67, 1.69, 27.29], [0.02, 0.01, 27.23], [0.1, 16.71, 29.76], [1.54, 1.69, 29.78], [1.69, 5.06, 7.93], [3.37, 3.38, 7.98], [0.0, 3.38, 10.35], [1.69, 5.07, 10.33], [1.69, 5.07, 12.84], [0.0, 3.38, 12.84], [0.0, 3.38, 15.23], [1.69, 5.07, 15.23], [1.69, 5.07, 17.61], [0.0, 3.38, 17.61], [0.0, 3.38, 20.0], [1.69, 5.07, 20.0], [1.69, 5.07, 22.39], [0.0, 3.38, 22.39], [0.0, 3.38, 24.78], [1.69, 5.07, 24.78], [1.68, 5.03, 27.12], [3.38, 3.36, 27.2], [0.02, 3.58, 29.66], [1.71, 5.13, 29.32], [1.69, 8.44, 7.93], [3.37, 6.75, 7.98], [0.0, 6.75, 10.35], [1.69, 8.44, 10.33], [1.69, 8.44, 12.84], [0.0, 6.76, 12.84], [0.0, 6.76, 15.23], [1.69, 8.44, 15.23], [1.69, 8.44, 17.61], [0.0, 6.76, 17.61], [0.0, 6.76, 20.0], [1.69, 8.44, 20.0], [1.69, 8.44, 22.39], [0.0, 6.76, 22.39], [0.0, 6.76, 24.78], [1.69, 8.44, 24.78], [1.68, 8.47, 27.18], [3.36, 6.79, 27.16], [3.32, 6.7, 29.41], [1.61, 8.36, 29.64], [1.69, 11.82, 7.93], [3.37, 10.13, 7.98], [0.0, 10.13, 10.35], [1.69, 11.82, 10.33], [1.69, 11.82, 12.84], [0.0, 10.13, 12.84], [0.0, 10.13, 15.23], [1.69, 11.82, 15.23], [1.69, 11.82, 17.61], [0.0, 10.13, 17.61], [0.0, 10.13, 20.0], [1.69, 11.82, 20.0], [1.69, 11.82, 22.39], [0.0, 10.13, 22.39], [0.0, 10.13, 24.78], [1.69, 11.82, 24.78], [1.69, 11.76, 27.13], [0.01, 10.11, 27.17], [0.1, 10.22, 29.76], [1.7, 11.85, 29.42], [1.69, 15.2, 7.93], [3.37, 13.51, 7.98], [0.0, 13.51, 10.35], [1.69, 15.2, 10.33], [1.69, 15.2, 12.84], [0.0, 13.51, 12.84], [0.0, 13.51, 15.23], [1.69, 15.2, 15.23], [1.69, 15.2, 17.61], [0.0, 13.51, 17.61], [0.0, 13.51, 20.0], [1.69, 15.2, 20.0], [1.69, 15.2, 22.39], [0.0, 13.51, 22.39], [0.0, 13.51, 24.78], [1.69, 15.2, 24.78], [1.7, 15.25, 27.14], [0.0, 13.49, 27.12], [3.34, 13.48, 29.31], [1.73, 15.1, 29.39], [0.86, 16.55, 52.17], [0.86, 1.71, 52.32], [2.55, 2.25, 51.62], [2.55, 4.2, 51.43], [2.55, 1.35, 49.86], [2.55, 16.31, 49.68], [0.86, 4.47, 48.92], [0.86, 2.21, 48.84], [0.86, 16.31, 46.83], [0.86, 1.68, 46.74], [2.54, 2.24, 45.92], [2.55, 4.19, 45.8], [2.55, 1.37, 44.24], [2.55, 16.32, 44.11], [0.86, 4.49, 43.3], [0.86, 2.24, 43.2], [0.86, 16.31, 41.2], [0.86, 1.68, 41.1], [2.54, 2.24, 40.29], [2.55, 4.19, 40.16], [2.55, 1.37, 38.6], [2.55, 16.32, 38.48], [0.86, 4.49, 37.66], [0.86, 2.24, 37.57], [0.83, 16.34, 35.59], [0.89, 1.68, 35.49], [2.58, 2.27, 34.7], [2.51, 4.19, 34.52], [2.64, 1.32, 33.07], [2.49, 16.33, 32.94], [0.73, 4.26, 31.96], [1.01, 2.09, 32.01], [0.86, 10.92, 52.17], [0.86, 12.97, 52.32], [2.55, 13.51, 51.62], [2.55, 15.46, 51.43], [2.55, 12.61, 49.86], [2.55, 10.68, 49.68], [0.86, 15.73, 48.92], [0.86, 13.47, 48.84], [0.86, 10.68, 46.83], [0.86, 12.93, 46.74], [2.54, 13.5, 45.92], [2.55, 15.45, 45.8], [2.55, 12.63, 44.24], [2.55, 10.69, 44.11], [0.86, 15.75, 43.3], [0.86, 13.5, 43.2], [0.86, 10.68, 41.2], [0.86, 12.93, 41.1], [2.54, 13.5, 40.29], [2.55, 15.45, 40.16], [2.55, 12.63, 38.6], [2.55, 10.69, 38.48], [0.86, 15.75, 37.66], [0.86, 13.5, 37.57], [0.84, 10.63, 35.55], [0.87, 12.89, 35.49], [2.56, 13.48, 34.75], [2.51, 15.4, 34.61], [2.6, 12.7, 33.0], [2.49, 10.74, 32.83], [0.77, 15.89, 32.1], [0.96, 13.76, 32.21], [0.86, 5.29, 52.17], [0.86, 7.34, 52.32], [2.55, 7.88, 51.62], [2.55, 9.83, 51.43], [2.55, 6.98, 49.86], [2.55, 5.05, 49.68], [0.86, 10.1, 48.92], [0.86, 7.84, 48.84], [0.86, 5.06, 46.83], [0.86, 7.3, 46.74], [2.54, 7.87, 45.92], [2.55, 9.82, 45.8], [2.55, 7.0, 44.24], [2.55, 5.06, 44.11], [0.86, 10.12, 43.3], [0.86, 7.87, 43.2], [0.86, 5.06, 41.2], [0.86, 7.3, 41.1], [2.54, 7.87, 40.29], [2.55, 9.82, 40.16], [2.55, 7.0, 38.6], [2.55, 5.06, 38.48], [0.86, 10.12, 37.66], [0.86, 7.87, 37.57], [0.83, 5.05, 35.54], [0.89, 7.3, 35.43], [2.59, 7.83, 34.6], [2.52, 9.79, 34.51], [2.66, 6.96, 32.84], [2.46, 4.91, 32.72], [0.77, 10.21, 32.03], [1.05, 8.06, 31.94]], "largest_force_eV_per_A": 0.061}, "run_times": ["structure search with the learned potential PET-MAD and D3 (196 atoms): 319 s on 16 vCPUs (AMD EPYC).", "r²SCAN+rVV10 potentials and edges of a bulk crystal in our DFT code, 2 runs (2 to 8 atoms): 4 to 5 s each on 16 vCPUs (AMD EPYC).", "HSE06 band edges of a bulk crystal in our DFT code (2 atoms): 7 s on 16 vCPUs (AMD EPYC).", "HSE06 band edges of a bulk crystal in our DFT code (8 atoms): 9 s on 16 vCPUs (AMD EPYC).", "r²SCAN+rVV10 relaxation of a slab in our DFT code, 3 runs (96 to 196 atoms): 57 to 4,147 s each on 16 vCPUs (AMD EPYC, Intel Xeon).", "r²SCAN+rVV10 single point of a slab in our DFT code, 3 runs (96 to 196 atoms): 22 to 544 s each on 16 vCPUs (AMD EPYC, Intel Xeon)."]}